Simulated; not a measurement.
{"series": "Reactions with (CH3)3CNH2 in the gas: protolysis, by its H–(CH3)3CNH, at a precursor's Br", "what_changes": "the precursor, which may be a fragment of one or the product of its earlier exchanges, and may never have been made", "about": "These values are gathered from the members' own records, and the series may have further members that aren't given here. A pair of members is compared in the methods that have both. The methods disagree on it if two put it in opposite orders, each by more than any stated margin, and it's otherwise too close to tell if one is within that margin. Signs are counted likewise. A percentage is null where the mean size is within the margin. Agreement between methods doesn't show that they're right.", "quantities": [{"quantity": "the reaction's enthalpy at 298 K, in kJ/mol", "methods_and_checks": ["Single points in def2-TZVPD in PySCF, on ωB97X-D3(BJ) structures (or in a few cases ωB97X-V's) that the learned potential OrbMol-v2 proposed, with harmonic thermal terms. Each is one reaction of free molecules in the gas, which was listed by rule, and the pair may react faster in another way. Against measurements on small molecules, ωB97M-V missed three of our five marks. Its reaction enthalpies are off by 7 kJ/mol on average (8%) in 27 cases with no transition metal, which passed, and by 20 (24%) in 14 with one, which missed. Its 16 rates of abstraction are off threefold on average, which passed. Its 12 other rates are off twentyfold, and their changes between like cases by 106%, which missed. The worst are its only two of transition metals: Ti(NMe2)4 with NH3 is ten million times too slow, for no known reason, and Fe(CO)4 with H2, which changes spin, 20,000 times too fast. Its 20 activation energies are off by 7 kJ/mol (42%), which missed. In that order CCSD(T), which lacks that Ti case, is off by 6%, 16%, elevenfold, eightfold and 21%. Four more cases have no calculated rate. Nearly all the rates are of silanes and germanes, and none is of Mo, W, Ru, Rh or Ir, nor of an exchange between centres, a silylation, an addition to an oxo or a transfer of O."], "members": [{"member": "BBr3 + (CH3)3CNH2 → BBr2NHC(CH3)3 + HBr", "note": "Its own record has doubts.", "ωB97M-V": -73.3, "PW6B95-D3(BJ)": -69.5, "PBE0-D3(BJ)": -67.9, "r²SCAN-D4": -64.9}, {"member": "MoBr4 + (CH3)3CNH2 → Mo((CH3)3CNH)Br3 + HBr (MoBr4 as a triplet) (Mo((CH3)3CNH)Br3 as a triplet)", "ωB97M-V": 8.5, "PW6B95-D3(BJ)": 19.2, "PBE0-D3(BJ)": 15.2, "r²SCAN-D4": 20.0}, {"member": "MoO2Br2 + (CH3)3CNH2 → MoO2((CH3)3CNH)Br + HBr", "ωB97M-V": 16.7, "PW6B95-D3(BJ)": 20.8, "PBE0-D3(BJ)": 19.5, "r²SCAN-D4": 21.7}, {"member": "NbBr5 + (CH3)3CNH2 → Nb((CH3)3CNH)Br4 + HBr", "ωB97M-V": -0.5, "PW6B95-D3(BJ)": 12.3, "PBE0-D3(BJ)": 10.0, "r²SCAN-D4": 14.9}, {"member": "ScBr3 + (CH3)3CNH2 → Sc((CH3)3CNH)Br2 + HBr", "note": "Its own record has doubts.", "ωB97M-V": 78.4, "PW6B95-D3(BJ)": 81.6, "PBE0-D3(BJ)": 81.0, "r²SCAN-D4": 82.9}, {"member": "SiBr4 + (CH3)3CNH2 → SiBr3NHC(CH3)3 + HBr", "ωB97M-V": 0.8, "PW6B95-D3(BJ)": 4.2, "PBE0-D3(BJ)": 6.1, "r²SCAN-D4": 6.4}, {"member": "TaBr5 + (CH3)3CNH2 → Ta((CH3)3CNH)Br4 + HBr", "ωB97M-V": 4.3, "PW6B95-D3(BJ)": 14.3, "PBE0-D3(BJ)": 13.1, "r²SCAN-D4": 16.7}, {"member": "TiBr4 + (CH3)3CNH2 → Ti((CH3)3CNH)Br3 + HBr", "ωB97M-V": 28.5, "PW6B95-D3(BJ)": 38.0, "PBE0-D3(BJ)": 35.9, "r²SCAN-D4": 41.8}, {"member": "WBr5 + (CH3)3CNH2 → W((CH3)3CNH)Br4 + HBr", "note": "Its own record has doubts.", "ωB97M-V": -25.3, "PW6B95-D3(BJ)": -12.4, "PBE0-D3(BJ)": -15.0, "r²SCAN-D4": -10.2}], "agreement": {"margin": 4.0, "all methods": {"on_each_member's_sign": {"agree": 7, "disagree": 0, "too_close_to_tell": 2}, "on_each_pair's_order": {"agree": 31, "disagree": 0, "too_close_to_tell": 5}}, "PW6B95-D3(BJ) against ωB97M-V": {"on_each_member's_sign": {"agree": 7, "disagree": 0, "too_close_to_tell": 2}, "on_each_pair's_order": {"agree": 32, "disagree": 0, "too_close_to_tell": 4}, "mean_difference": 7.82, "mean_absolute_difference_as_percent_of_the_mean_size": 29.8, "mean_absolute_difference_in_changes_between_members_as_percent_of_their_mean_size": 10.7}, "PBE0-D3(BJ) against ωB97M-V": {"on_each_member's_sign": {"agree": 7, "disagree": 0, "too_close_to_tell": 2}, "on_each_pair's_order": {"agree": 32, "disagree": 0, "too_close_to_tell": 4}, "mean_difference": 6.64, "mean_absolute_difference_as_percent_of_the_mean_size": 25.3, "mean_absolute_difference_in_changes_between_members_as_percent_of_their_mean_size": 7.8}, "r²SCAN-D4 against ωB97M-V": {"on_each_member's_sign": {"agree": 7, "disagree": 0, "too_close_to_tell": 2}, "on_each_pair's_order": {"agree": 31, "disagree": 0, "too_close_to_tell": 5}, "mean_difference": 10.1, "mean_absolute_difference_as_percent_of_the_mean_size": 38.6, "mean_absolute_difference_in_changes_between_members_as_percent_of_their_mean_size": 11.5}}}, {"quantity": "the enthalpy of the fastest path's highest saddle over the free reactants at 298 K, in kJ/mol", "methods_and_checks": ["Single points in def2-TZVPD in PySCF, on ωB97X-D3(BJ) structures (or in a few cases ωB97X-V's) that the learned potential OrbMol-v2 proposed, with harmonic thermal terms. Each is one reaction of free molecules in the gas, which was listed by rule, and the pair may react faster in another way. Against measurements on small molecules, ωB97M-V missed three of our five marks. Its reaction enthalpies are off by 7 kJ/mol on average (8%) in 27 cases with no transition metal, which passed, and by 20 (24%) in 14 with one, which missed. Its 16 rates of abstraction are off threefold on average, which passed. Its 12 other rates are off twentyfold, and their changes between like cases by 106%, which missed. The worst are its only two of transition metals: Ti(NMe2)4 with NH3 is ten million times too slow, for no known reason, and Fe(CO)4 with H2, which changes spin, 20,000 times too fast. Its 20 activation energies are off by 7 kJ/mol (42%), which missed. In that order CCSD(T), which lacks that Ti case, is off by 6%, 16%, elevenfold, eightfold and 21%. Four more cases have no calculated rate. Nearly all the rates are of silanes and germanes, and none is of Mo, W, Ru, Rh or Ir, nor of an exchange between centres, a silylation, an addition to an oxo or a transfer of O."], "members": [{"member": "BBr3 + (CH3)3CNH2 → BBr2NHC(CH3)3 + HBr", "note": "Its own record has doubts.", "ωB97M-V": -18.5, "PW6B95-D3(BJ)": -13.7, "PBE0-D3(BJ)": -27.0, "r²SCAN-D4": -24.5}, {"member": "MoBr4 + (CH3)3CNH2 → Mo((CH3)3CNH)Br3 + HBr (MoBr4 as a triplet) (Mo((CH3)3CNH)Br3 as a triplet)", "ωB97M-V": 37.3, "PW6B95-D3(BJ)": 38.8, "PBE0-D3(BJ)": 27.5, "r²SCAN-D4": 30.4}, {"member": "MoO2Br2 + (CH3)3CNH2 → MoO2((CH3)3CNH)Br + HBr", "ωB97M-V": 37.3, "PW6B95-D3(BJ)": 37.9, "PBE0-D3(BJ)": 25.0, "r²SCAN-D4": 24.6}, {"member": "NbBr5 + (CH3)3CNH2 → Nb((CH3)3CNH)Br4 + HBr", "ωB97M-V": 32.7, "PW6B95-D3(BJ)": 33.8, "PBE0-D3(BJ)": 29.1, "r²SCAN-D4": 31.8}, {"member": "SiBr4 + (CH3)3CNH2 → SiBr3NHC(CH3)3 + HBr", "ωB97M-V": 33.4, "PW6B95-D3(BJ)": 35.1, "PBE0-D3(BJ)": 28.8, "r²SCAN-D4": 34.8}, {"member": "TaBr5 + (CH3)3CNH2 → Ta((CH3)3CNH)Br4 + HBr", "ωB97M-V": 29.2, "PW6B95-D3(BJ)": 30.7, "PBE0-D3(BJ)": 27.5, "r²SCAN-D4": 30.8}, {"member": "TiBr4 + (CH3)3CNH2 → Ti((CH3)3CNH)Br3 + HBr", "ωB97M-V": 50.0, "PW6B95-D3(BJ)": 49.7, "PBE0-D3(BJ)": 37.8, "r²SCAN-D4": 39.6}, {"member": "WBr5 + (CH3)3CNH2 → W((CH3)3CNH)Br4 + HBr", "note": "Its own record has doubts.", "ωB97M-V": 19.7, "PW6B95-D3(BJ)": 20.1, "PBE0-D3(BJ)": 13.8, "r²SCAN-D4": 16.2}], "agreement": {"margin": 4.0, "all methods": {"on_each_member's_sign": {"agree": 8, "disagree": 0}, "on_each_pair's_order": {"agree": 18, "disagree": 2, "too_close_to_tell": 8}}, "PW6B95-D3(BJ) against ωB97M-V": {"on_each_member's_sign": {"agree": 8, "disagree": 0}, "on_each_pair's_order": {"agree": 23, "disagree": 0, "too_close_to_tell": 5}, "mean_difference": 1.41, "mean_absolute_difference_as_percent_of_the_mean_size": 4.6, "mean_absolute_difference_in_changes_between_members_as_percent_of_their_mean_size": 7.6}, "PBE0-D3(BJ) against ωB97M-V": {"on_each_member's_sign": {"agree": 8, "disagree": 0}, "on_each_pair's_order": {"agree": 18, "disagree": 1, "too_close_to_tell": 9}, "mean_difference": -7.32, "mean_absolute_difference_as_percent_of_the_mean_size": 22.7, "mean_absolute_difference_in_changes_between_members_as_percent_of_their_mean_size": 22.9}, "r²SCAN-D4 against ωB97M-V": {"on_each_member's_sign": {"agree": 8, "disagree": 0}, "on_each_pair's_order": {"agree": 18, "disagree": 2, "too_close_to_tell": 8}, "mean_difference": -4.67, "mean_absolute_difference_as_percent_of_the_mean_size": 16.8, "mean_absolute_difference_in_changes_between_members_as_percent_of_their_mean_size": 30.3}}}]}